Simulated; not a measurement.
{"property": "segregation of a dopant, solute or vacancy to a planar fault", "host": "TiSi2", "host_structure": "C54", "fault": "stacking fault on (0 0 1), with a shift of 1/4[1 1 0]", "guest": "V on a site of Ti", "series": ["Guests on sites of Ti at the stacking fault on (0 0 1), with a shift of 1/4[1 1 0] in C54 TiSi2"], "definition": "A segregation energy is that of the cell with the guest at a site, less that with it at the reference, 11.8 Å from the fault's middle. A negative one means that the fault binds the guest.", "method": "r²SCAN, with plane waves and PAW, in a fixed periodic cell of 108 sites, in which the faults lie 26 Å apart and the guest 8.2 Å from its images. The learned potential PET-MAD, which knows no charge, relaxed 15 starts, with the guest or its neighbours pushed off each site. r²SCAN relaxed every atom, from each ideal site, keeping each start's symmetry. The plane waves faded out smoothly about a cutoff of 390 eV, with Gaussian smearing of 0.2 eV, and energies are taken to zero width. It was relaxed on 3×3×1 k-points, and its energy is on 9×9×2. The DFT code's search for lower electronic states ran on each final structure, on the coarser mesh, and included magnetic ones. PBEsol and RPBE repeated the main sites as single points on r²SCAN's structures, at 360 and 360 eV. The structures were scaled by 0.996 for PBEsol and 1.011 for RPBE, which brings the pure host to that functional's own volume. There is no spin–orbit coupling, and no vibration or temperature. Neighbours are listed out to 3.07 Å, or to 1.22 times the nearest one's distance if that is more.", "known_errors": "These segregation energies haven't been checked against measurements. Wider or longer cells, or denser k-meshes, moved the energies of ten substitutional solutes in nonmagnetic elemental metals by 0.005 eV (5%) on average, and at most by 0.02. Larger cells weren't tried in compounds. A search with three times the starts and no symmetry changed one of 13 cases drawn at random, none of them an interstitial, by over 0.01 eV. That was Ni in TiN, by 0.06, which can leave its site in several directions. A metal's expansion is an estimate, corrected by the finer mesh's stress and a guessed stiffness, and can differ by 0.05 Å from its relaxed structure's.", "segregation_energy_on_the_site_nearest_the_fault's_middle_eV": {"r2SCAN": -0.012, "PBEsol": -0.014, "RPBE": -0.012}, "agreement": "The methods agree on the sign. They span 0.002, or 16% of their mean size.", "lowest_site_near_the_fault": {"height_ang": 5.37, "segregation_energy_eV": {"r2SCAN": -0.024, "PBEsol": -0.023, "RPBE": -0.023}}, "sites": [{"height_ang": 1.09, "segregation_energy_eV": {"r2SCAN": -0.012, "PBEsol": -0.014, "RPBE": -0.012}, "r2SCAN": {"without_the_guest": {"neighbours_ang": "2 Si at 2.551, 2 Si at 2.574, 2 Si at 2.710, 2 Si at 2.740, 2 Si at 2.804", "bader_charge_e": 1.25}, "neighbours_ang": "2 Si at 2.511, 2 Si at 2.534, 2 Si at 2.693, 1 Si at 2.717, 1 Si at 2.722, 1 Si at 2.758, 1 Si at 2.765", "move_off_the_site_ang": 0.01, "bader_charge_e": 0.9, "segregation_on_the_coarser_mesh_eV": -0.022}}, {"height_ang": 3.2, "segregation_energy_eV": {"r2SCAN": 0.013, "PBEsol": 0.012, "RPBE": 0.013}, "r2SCAN": {"without_the_guest": {"neighbours_ang": "2 Si at 2.562, 2 Si at 2.569, 2 Si at 2.720, 2 Si at 2.759, 2 Si at 2.775", "bader_charge_e": 1.25}, "neighbours_ang": "2 Si at 2.518, 2 Si at 2.532, 2 Si at 2.705, 1 Si at 2.723, 1 Si at 2.729, 1 Si at 2.738, 1 Si at 2.744", "move_off_the_site_ang": 0.01, "bader_charge_e": 0.9, "segregation_on_the_coarser_mesh_eV": 0.001}}, {"height_ang": 5.37, "segregation_energy_eV": {"r2SCAN": -0.024, "PBEsol": -0.023, "RPBE": -0.023}, "r2SCAN": {"without_the_guest": {"neighbours_ang": "2 Si at 2.537, 2 Si at 2.558, 2 Si at 2.727, 2 Si at 2.740, 2 Si at 2.786", "bader_charge_e": 1.25}, "neighbours_ang": "2 Si at 2.497, 2 Si at 2.520, 2 Si at 2.711, 2 Si at 2.722, 1 Si at 2.740, 1 Si at 2.747", "move_off_the_site_ang": 0.01, "bader_charge_e": 0.9, "segregation_on_the_coarser_mesh_eV": -0.027}}, {"height_ang": 9.62, "segregation_energy_eV": {"r2SCAN": 0.001}, "r2SCAN": {"without_the_guest": {"neighbours_ang": "4 Si at 2.545, 4 Si at 2.739, 2 Si at 2.775", "bader_charge_e": 1.25}, "neighbours_ang": "4 Si at 2.508, 4 Si at 2.724, 1 Si at 2.728, 1 Si at 2.735", "move_off_the_site_ang": 0.01, "bader_charge_e": 0.9, "segregation_on_the_coarser_mesh_eV": 0.002}}, {"height_ang": 11.75, "role": "the reference", "stands_at_eV": 0.0, "r2SCAN": {"without_the_guest": {"neighbours_ang": "4 Si at 2.546, 4 Si at 2.738, 2 Si at 2.777", "bader_charge_e": 1.25}, "neighbours_ang": "4 Si at 2.508, 3 Si at 2.722, 2 Si at 2.729, 1 Si at 2.737", "move_off_the_site_ang": 0.0, "bader_charge_e": 0.9}}], "relaxation_volume_at_the_reference_from_the_cell's_pressure_r2SCAN_ang3": -4.9, "clean_fault_r2SCAN": {"energy_mJ_per_m2": 186, "expansion_along_the_normal_ang": 0.08, "volume_for_each_site_ang3": 14.01}, "perfect_crystal_r2SCAN": {"space_group": "Fddd (70)", "unstrained_cell_to_which_the_indices_refer": {"a_ang": 8.228, "b_ang": 4.778, "c_ang": 8.523, "alpha": 90.0, "beta": 90.0, "gamma": 90.0}, "bulk_modulus_at_fixed_shape_and_sites_GPa": 151}, "structures_r2SCAN": {"about": "The atoms are those nearest the guest, in Å from it, with z along the fault's normal.", "cell_ang": [[7.115, 4.132, 0.0], [-7.157, 4.132, 0.0], [-1.179, -2.066, 25.653]], "at_a_height_of_1.09_ang": ["V 0.000 0.000 0.000", "Si 1.219 -0.684 2.086", "Si -1.219 0.681 2.088", "Si -1.140 -0.741 -2.138", "Si 1.149 0.724 -2.141", "Si -2.346 1.318 -0.032", "Si 2.346 -1.326 -0.034", "Si 2.376 1.318 -0.025", "Si -2.377 -1.325 -0.026", "Si -0.034 2.757 -0.028", "Si 0.034 -2.765 -0.026", "Ti 1.181 2.068 2.108", "Ti -1.184 -2.075 2.108", "Ti -1.199 2.065 -2.201", "Ti 1.208 -2.087 -2.200", "Si 3.520 0.683 2.123", "Si -3.520 -0.685 2.123", "Si 1.196 3.378 -2.175", "Si 1.170 -3.439 2.119", "Si -3.585 0.720 -2.178", "Si 3.594 -0.737 -2.176", "Si 1.150 0.673 4.251", "Si -1.145 -0.678 4.251", "Si 0.035 1.367 -4.319", "Si -0.026 -1.390 -4.318", "Ti 3.577 -2.070 2.096", "Ti 3.562 2.055 -2.191"], "at_the_reference": ["V 0.000 0.000 0.000", "Si -1.207 0.668 -2.094", "Si -0.022 -1.378 2.095", "Si 1.213 -0.660 -2.093", "Si 0.027 1.380 2.095", "Si 0.044 -2.722 -0.003", "Si -2.342 1.387 0.009", "Si 2.346 -1.382 0.009", "Si -0.040 2.726 -0.003", "Si -2.362 -1.370 0.003", "Si 2.367 1.374 0.003", "Ti -1.180 -2.066 -2.124", "Ti -2.382 0.000 2.132", "Ti 1.190 2.077 -2.124", "Ti 2.390 0.005 2.132", "Si -3.529 -0.669 -2.130", "Si -2.331 -2.734 2.131", "Si 3.536 0.678 -2.130", "Si 2.417 -2.739 2.130", "Si -1.181 3.457 -2.129", "Si -1.157 -0.673 -4.248", "Si 1.163 0.685 -4.248", "Si -1.161 -0.674 4.255", "Si 1.165 0.673 4.255", "Ti -3.574 2.071 -2.111", "Ti 0.025 -4.130 2.119"]}, "run_times": ["r²SCAN relaxation of the perfect crystal, in the DFT code (6 atoms): 77 s on 8 vCPUs (AMD EPYC).", "a search of a boundary's structures on the learned potential PET-MAD (36 atoms): 45 s on 16 vCPUs (AMD EPYC).", "r²SCAN relaxation of a fault, with single points of it and of the perfect crystal, in the DFT code (36 atoms): 435 s on 16 vCPUs (AMD EPYC).", "a search of a guest's sites and forms on the learned potential PET-MAD (108 atoms): 35 s on 16 vCPUs (AMD EPYC).", "r²SCAN runs of the wide cell without a guest, in the DFT code, 2 runs (108 atoms): 273 to 789 s each on 16 vCPUs (AMD EPYC, Intel Xeon).", "r²SCAN relaxation and single point of a guest at one site, in the DFT code, 6 runs (108 atoms): 439 to 2,249 s each on 16 vCPUs (AMD EPYC, Intel Xeon, Intel Xeon 6975P-C, Intel Xeon Platinum 8259CL).", "PBEsol search for the perfect crystal's volume, in the DFT code (6 atoms): 32 s on 8 vCPUs (AMD EPYC).", "PBEsol single points on r²SCAN's structures, in the DFT code, 4 runs (108 atoms): 220 to 719 s each on 16 vCPUs (AMD EPYC, Intel Xeon, Intel Xeon 6975P-C, Intel Xeon Platinum 8488C).", "RPBE search for the perfect crystal's volume, in the DFT code (6 atoms): 28 s on 8 vCPUs (AMD EPYC).", "RPBE single points on r²SCAN's structures, in the DFT code, 4 runs (108 atoms): 358 to 975 s each on 16 vCPUs (Intel Xeon 6975P-C, Intel Xeon Platinum 8259CL)."]}